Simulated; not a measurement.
{"series": "Core-level shifts of the host's atoms around a guest on a site of Ga next to Si on a site of Ga in zinc-blende GaAs", "what_changes": "the guest and the charge, and with them at times the shape or the kind of site", "about": "These values are gathered from the members' own records, and the series may have further members that aren't given here. A pair of members is compared in the methods that have both. The methods disagree on it if two put it in opposite orders, each by more than any stated margin, and it's otherwise too close to tell if one is within that margin. Signs are counted likewise. A percentage is null where the mean size is within the margin. Agreement between methods doesn't show that they're right.", "quantities": [{"quantity": "the As 3d shift of any As that is bonded to H, or else of the defect's own As, or else of the one whose bonds it changes most, or if our count of bonds finds none, of the one within 5.5 Å that has the largest initial-state shift, against its own site in the perfect crystal (or, if it's on none, the mean of the sites), in eV", "methods_and_checks": ["Each is a ΔSCF shift in VASP, with a whole core hole, on r²SCAN's structure in a cell of 216 sites, and is positive for a higher binding energy. A small v is a vacancy. This method missed its lab check: r²SCAN's shifts of hosts' atoms were a mean 56% off those measured for the same bonds at surfaces, at interfaces and in films, mostly too large at charged defects and too small at neutral ones, and its shifts of guests were 89% off. That of Si–H in silicon had the wrong sign, and no metal's line was checked. This PAW file for As freezes the shallow 3d shell that holds the hole, which can put its shifts off, above all beside O or F. With one k-point, atoms that should be alike beside a deep defect in silicon can differ in their places and shifts, and the most shifted of them is the one given. This host's narrow gap probably gives it the same error."], "members": [{"member": "Be_Ga–Si_Ga(0)", "note": "The As is on or near a site of its own, 2.3 Å from the nearest part of the defect, and has 1 Be at 2.34 Å, 1 Si at 2.39 Å and 2 Ga at 2.48 Å. Another As's initial-state shift in r²SCAN is the other way, -0.30 eV against this one's +0.12.", "r²SCAN": 0.16, "HSE06": 0.17, "PBEsol": 0.15}, {"member": "Cu_Ga–Si_Ga(-1)", "note": "The As is on or near a site of its own, 2.4 Å from the nearest part of the defect, and has 1 Cu at 2.37 Å, 1 Si at 2.37 Å and 2 Ga at 2.46 Å. Another As's initial-state shift in r²SCAN is the other way, +0.18 eV against this one's -0.32.", "r²SCAN": -0.29, "HSE06": -0.3, "PBEsol": -0.27}, {"member": "Mg_Ga–Si_Ga(0)", "note": "The As is on or near a site of its own, 2.4 Å from the nearest part of the defect, and has 1 Si at 2.35 Å, 2 Ga at 2.46 Å and 1 Mg at 2.57 Å. Another As's initial-state shift in r²SCAN is the other way, +0.37 eV against this one's -0.11.", "r²SCAN": -0.02, "HSE06": -0.02, "PBEsol": -0.03}], "agreement": {"margin": 0.1, "all methods": {"on_each_member's_sign": {"agree": 2, "disagree": 0, "too_close_to_tell": 1}, "on_each_pair's_order": {"agree": 3, "disagree": 0}}, "HSE06 against r²SCAN": {"on_each_member's_sign": {"agree": 2, "disagree": 0, "too_close_to_tell": 1}, "on_each_pair's_order": {"agree": 3, "disagree": 0}, "mean_difference": 0.0, "mean_absolute_difference_as_percent_of_the_mean_size": 4.3, "mean_absolute_difference_in_changes_between_members_as_percent_of_their_mean_size": 4.4}, "PBEsol against r²SCAN": {"on_each_member's_sign": {"agree": 2, "disagree": 0, "too_close_to_tell": 1}, "on_each_pair's_order": {"agree": 3, "disagree": 0}, "mean_difference": 0.0, "mean_absolute_difference_as_percent_of_the_mean_size": 8.5, "mean_absolute_difference_in_changes_between_members_as_percent_of_their_mean_size": 6.7}}}]}